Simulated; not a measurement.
{"material": "amorphous La₄₀Si₃₇Y₁₇Ti₆ oxynitride with 31% N", "family": "silicate, aluminate and oxynitride glasses", "design": {"Al": 0, "Mg": 0, "Sr": 0, "La": 40, "Y": 17, "Sc": 0, "Ta": 0, "Ti": 6, "nitrogen": 31}, "nominal_atomic_percent": {"La": 16.1, "Si": 14.89, "Y": 6.84, "Ti": 2.42, "O": 41.23, "N": 18.52}, "method": "One small cell of this glass, which a learned potential quenched from the melt. r²SCAN in the DFT code relaxed the atoms without spin, in a cell whose volume the potential had set, and HSE06 was run on the result. A gap lies between a cell's highest filled and lowest empty levels at Γ, so tail and defect states count. The formation energy is from the elements' crystals and O₂ and N₂ molecules, with no correction. The quench is many orders of magnitude faster than any real melt's, and the glass has no hydrogen or pores, so a deposited film may be denser or lighter. This composition may crystallise, unmix or lose nitrogen when it is really melted.", "check_against_measurements": "None of these values has been checked against measurements.", "atoms_in_the_cell": {"La": 13, "N": 15, "O": 34, "Si": 12, "Ti": 2, "Y": 6}, "shows_crystalline_order": false, "formation_energy_ev_per_atom": -2.812, "r2scan_gap_ev": 3.32, "hse06_gap_ev": 4.152, "relaxation": {"converged": true, "steps": 13, "energy_change_ev": -0.217, "largest_force_left_ev_per_angstrom": 0.021}, "structure_from_the_learned_potential": {"cubic_cell_side_angstrom": 10.606, "positions_angstrom": {"La": [[4.531, 8.448, 5.155], [4.99, 1.86, 9.826], [1.05, 1.384, 0.521], [4.543, 2.187, 6.269], [2.852, 8.996, 1.397], [0.839, 9.19, 4.891], [2.842, 4.994, 0.748], [2.491, 10.159, 8.169], [5.985, 3.557, 3.012], [8.379, 10.193, 10.021], [8.563, 6.712, 2.344], [9.584, 4.811, 5.579], [1.555, 3.516, 7.878]], "N": [[10.057, 2.928, 6.926], [0.04, 9.436, 0.892], [10.135, 0.538, 3.065], [10.097, 3.08, 3.924], [1.215, 3.731, 10.213], [6.471, 5.568, 1.4], [7.203, 3.396, 10.536], [9.524, 4.287, 1.455], [1.011, 8.277, 9.032], [5.209, 6.472, 6.032], [7.902, 9.55, 1.869], [0.674, 6.54, 0.61], [4.981, 10.198, 2.295], [8.303, 0.98, 8.019], [1.76, 3.912, 2.603]], "O": [[0.626, 0.908, 8.71], [2.898, 0.045, 10.42], [4.541, 8.359, 8.387], [10.576, 6.647, 6.991], [7.584, 5.211, 6.809], [5.899, 2.869, 7.928], [4.367, 1.837, 3.943], [9.319, 1.768, 0.18], [5.974, 7.78, 2.764], [2.185, 8.095, 6.621], [9.395, 4.95, 8.993], [2.105, 0.462, 5.694], [6.607, 9.5, 4.39], [2.461, 3.739, 5.537], [7.98, 1.52, 4.786], [5.784, 3.943, 5.245], [9.097, 7.786, 10.116], [2.52, 0.683, 2.522], [4.198, 7.118, 0.844], [3.247, 1.948, 8.231], [2.369, 5.934, 8.153], [4.755, 4.514, 10.021], [5.354, 10.343, 6.921], [4.329, 5.54, 2.926], [0.04, 5.663, 3.624], [2.702, 7.844, 3.783], [7.476, 5.631, 4.286], [7.214, 8.711, 7.822], [6.001, 10.286, 9.572], [9.825, 10.127, 6.217], [6.686, 5.95, 9.271], [4.494, 2.273, 1.489], [7.996, 2.29, 2.36], [9.823, 8.442, 3.362]], "Si": [[5.77, 9.401, 8.235], [9.588, 9.703, 2.3], [8.516, 2.961, 0.923], [0.124, 8.002, 10.47], [9.064, 1.757, 3.611], [1.347, 7.199, 7.757], [6.334, 4.876, 10.466], [6.44, 9.446, 2.75], [5.239, 6.558, 1.971], [4.148, 1.031, 2.533], [0.095, 4.203, 2.784], [6.438, 5.407, 5.586]], "Ti": [[10.483, 4.972, 10.471], [9.999, 1.09, 7.336]], "Y": [[1.651, 2.05, 4.188], [7.985, 3.236, 8.245], [7.645, 10.401, 6.077], [8.472, 6.825, 8.259], [2.509, 5.507, 4.181], [4.652, 6.201, 8.202]]}}, "structure_relaxed_by_dft": {"cubic_cell_side_angstrom": 10.606, "positions_angstrom": {"La": [[4.55, 8.437, 5.149], [4.94, 1.856, 9.858], [0.981, 1.387, 0.572], [4.683, 2.101, 6.272], [2.895, 9.037, 1.353], [0.883, 9.227, 4.841], [2.808, 4.99, 0.73], [2.469, 10.172, 8.16], [5.947, 3.607, 2.976], [8.377, 10.156, 9.99], [8.56, 6.7, 2.398], [9.677, 4.712, 5.638], [1.599, 3.496, 7.894]], "N": [[10.125, 2.86, 6.97], [0.035, 9.417, 0.902], [10.07, 0.506, 3.065], [10.101, 3.051, 3.906], [1.193, 3.733, 10.23], [6.448, 5.619, 1.381], [7.146, 3.399, 10.582], [9.498, 4.267, 1.472], [1.114, 8.286, 9.071], [5.326, 6.484, 6.099], [7.88, 9.479, 1.845], [0.67, 6.504, 0.571], [4.985, 10.298, 2.256], [8.378, 0.916, 7.999], [1.744, 3.948, 2.626]], "O": [[0.632, 0.887, 8.783], [2.918, 0.141, 10.406], [4.552, 8.414, 8.363], [0.004, 6.61, 7.065], [7.638, 5.082, 6.79], [5.986, 2.753, 7.948], [4.302, 1.885, 3.951], [9.233, 1.775, 0.15], [5.852, 7.828, 2.777], [2.186, 8.09, 6.615], [9.369, 4.933, 9.006], [2.062, 0.497, 5.738], [6.572, 9.55, 4.354], [2.305, 3.88, 5.537], [7.994, 1.518, 4.824], [5.759, 3.951, 5.225], [9.149, 7.789, 10.017], [2.489, 0.691, 2.545], [4.159, 7.124, 0.804], [3.329, 1.95, 8.148], [2.412, 5.937, 8.178], [4.744, 4.533, 9.982], [5.427, 10.329, 6.871], [4.31, 5.573, 2.908], [0.001, 5.656, 3.62], [2.706, 7.9, 3.74], [7.487, 5.614, 4.284], [7.249, 8.711, 7.856], [6.004, 10.321, 9.537], [9.872, 10.069, 6.233], [6.678, 5.945, 9.258], [4.389, 2.365, 1.506], [7.951, 2.287, 2.39], [9.817, 8.418, 3.361]], "Si": [[5.805, 9.424, 8.21], [9.566, 9.67, 2.293], [8.463, 2.952, 0.949], [0.153, 7.996, 10.457], [9.042, 1.747, 3.612], [1.391, 7.199, 7.779], [6.309, 4.887, 10.46], [6.408, 9.475, 2.715], [5.196, 6.593, 1.938], [4.097, 1.093, 2.535], [0.07, 4.198, 2.783], [6.489, 5.367, 5.608]], "Ti": [[10.444, 4.951, 10.476], [10.073, 1.028, 7.354]], "Y": [[1.666, 2.116, 4.243], [8.054, 3.144, 8.309], [7.727, 10.358, 6.047], [8.458, 6.78, 8.227], [2.428, 5.553, 4.133], [4.649, 6.262, 8.238]]}}, "run_times": ["a learned potential's quench at 7 K/ps in LAMMPS, 4 melts to a run, 4 runs (400 atoms): 3,181 to 3,500 s each on 4 vCPUs (AMD EPYC).", "a learned potential's quench of 6 small cells in LAMMPS (82 atoms): 276 s on 4 vCPUs (AMD EPYC).", "r²SCAN relaxation, 6 runs (77 to 82 atoms): 40 to 216 s each on 16 vCPUs (AMD EPYC).", "r²SCAN single point, 6 runs (77 to 82 atoms): 9 to 20 s each on 16 vCPUs (AMD EPYC, Intel Xeon).", "HSE06 single point, 6 runs (77 to 82 atoms): 18 to 36 s each on 16 vCPUs (AMD EPYC, Intel Xeon)."]}